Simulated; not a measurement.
{"formula": "PdCm4O7", "space_group": "P-1", "property": "Bader charges", "method": {"name": "r²SCAN, with Bader's analysis of the density", "program": "our DFT code", "known_error": "In our tests on over 100 crystals, our DFT code's and VASP's mean charges of an element differed by 0.01 e in the median, and by about 0.3 e at most, in perchlorates, where our DFT code's match a calculation with all the electrons."}, "notes": ["Sites are numbered by element in the order of the structure's list, and are given only where an element's atoms differ by 0.05 e or more.", "A Bader charge is not an oxidation state: in a salt it's usually smaller, and in an alloy it also counts how the atoms share the space.", "Our own script averages the atoms' charges, and gives any maximum of the density on a bond between two like atoms of a non-metal or metalloid to those atoms.", "The values leave out spin–orbit coupling.", "The remaining notes are on the crystal's structure and ground state.", "Nearly all the compounds of Cm from which the hull is built are copies of like elements' compounds, so a missing competing phase is likelier than usual.", "The ground state's band edges weren't searched for again with spin–orbit coupling, so its gap with that may be too wide. The ground state's two gaps alone don't show whether spin–orbit coupling has inverted the bands.", "With spin–orbit coupling a gap in r²SCAN is usually too narrow, unless the bands are inverted, so it needn't be nearer the real one than the gap without.", "r²SCAN can choose the wrong magnetic order, or give one to a crystal that really has none."], "values": {"mean_charges_e": {"Pd": 0.72, "Cm": 2.08, "O": -1.29}, "charges_of_unlike_sites_e": {"Cm1": 2.1, "Cm2": 2.11, "Cm3": 2.05, "Cm4": 2.07, "O1": -1.14, "O2": -1.36, "O3": -1.37, "O4": -1.24, "O5": -1.24, "O6": -1.35, "O7": -1.36}, "mean_basin_volumes_Å3": {"Pd": 16.9, "Cm": 17.1, "O": 13.0}}, "structure": {"cell": {"a": 6.902, "b": 7.272, "c": 7.896, "alpha": 69.36, "beta": 71.87, "gamma": 84.2}, "sites": [["Pd", "1a", 0, 0, 0], ["Pd", "1b", 0, 0, 0.5], ["Cm", "2i", 0.2086, 0.6276, 0.2844], ["Cm", "2i", 0.2101, 0.6044, 0.7683], ["Cm", "2i", 0.3328, 0.1726, 0.1219], ["Cm", "2i", 0.3629, 0.1432, 0.6446], ["O", "2i", 0.0534, 0.9319, 0.7579], ["O", "2i", 0.1543, 0.415, 0.5949], ["O", "2i", 0.1573, 0.4602, 0.0983], ["O", "2i", 0.2609, 0.8578, 0.4159], ["O", "2i", 0.2955, 0.9273, 0.9938], ["O", "2i", 0.4388, 0.3419, 0.7982], ["O", "2i", 0.4912, 0.2116, 0.3249]], "relaxed_in": "r²SCAN", "starting_structure": "a guess, made by putting other elements into another crystal's structure, with its cell estimated from like compounds, by learned potentials and a fit to DFT's volumes"}, "ground_state": {"method": "r²SCAN", "program": "our DFT code", "energy_above_hull_meV_per_atom": 3, "magnetic_order": "antiferromagnetic"}, "notes_on_the_results": {"notes": ["The remaining notes are on the crystal's structure and ground state.", "At its size, the gap in r²SCAN is typically 20 to 40% too narrow, by our tests, and can be under half the real one."]}, "run_times": {"this_property": ["Our DFT code, r²SCAN single point with Bader charges (48 atoms, 64 k-points, spin-polarised): 12 min on 16 vCPUs (Intel Xeon)."]}}